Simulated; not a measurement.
{"series": "Ordered monolayers: R–OH → RO* + ½ H₂; bare TiN(100); 4.48 molecules per nm²", "what_changes": "the tail", "about": "These values are gathered from the members' own records, and the series may have further members that aren't given here. A pair of members is compared in the methods that have both. The methods disagree on it if two put it in opposite orders, each by more than any stated margin, and it's otherwise too close to tell if one is within that margin. Signs are counted likewise. A percentage is null where the mean size is within the margin. Agreement between methods doesn't show that they're right.", "quantities": [{"quantity": "the energy of the equation, per molecule, in eV", "methods_and_checks": ["Plane-wave PAW DFT in VASP 6.6.1, at 0 K with no vibrations. rev-vdW-DF2 relaxed the structures, and r²SCAN+rVV10, optB88-vdW and BEEF-vdW are single points on those. These calculations missed our marks against measured monolayers, as their changes of work function are off by 69 to 87%, mostly too negative, and their energies are unchecked. A second, harder search of 55 random layers found a packing over 0.1 eV lower for 3 of them, by up to 0.3 eV (16%). It moved their changes of work function, which depend strongly on the packing, by about 0.14 eV (12%) on average, and by up to 1.6 eV."], "members": [{"member": "R = butyl", "rev-vdW-DF2": -1.54, "r²SCAN+rVV10": -1.75, "optB88-vdW": -1.82, "BEEF-vdW": -1.34}, {"member": "R = phenyl", "rev-vdW-DF2": -1.58, "r²SCAN+rVV10": -1.79, "optB88-vdW": -1.86, "BEEF-vdW": -1.41}, {"member": "R = octyl", "rev-vdW-DF2": -1.87, "r²SCAN+rVV10": -2.07, "optB88-vdW": -2.28, "BEEF-vdW": -1.57}, {"member": "R = dodecyl", "rev-vdW-DF2": -2.23, "r²SCAN+rVV10": -2.42, "optB88-vdW": -2.77, "BEEF-vdW": -1.95}, {"member": "R = octadecyl", "rev-vdW-DF2": -2.75, "r²SCAN+rVV10": -2.94, "optB88-vdW": -3.51, "BEEF-vdW": -2.41}], "agreement": {"margin": 0.1, "all methods": {"on_each_member's_sign": {"agree": 5, "disagree": 0}, "on_each_pair's_order": {"agree": 9, "disagree": 0, "too_close_to_tell": 1}}, "r²SCAN+rVV10 against rev-vdW-DF2": {"on_each_member's_sign": {"agree": 5, "disagree": 0}, "on_each_pair's_order": {"agree": 9, "disagree": 0, "too_close_to_tell": 1}, "mean_difference": -0.2, "mean_absolute_difference_as_percent_of_the_mean_size": 10.0, "mean_absolute_difference_in_changes_between_members_as_percent_of_their_mean_size": 2.0}, "optB88-vdW against rev-vdW-DF2": {"on_each_member's_sign": {"agree": 5, "disagree": 0}, "on_each_pair's_order": {"agree": 9, "disagree": 0, "too_close_to_tell": 1}, "mean_difference": -0.454, "mean_absolute_difference_as_percent_of_the_mean_size": 22.8, "mean_absolute_difference_in_changes_between_members_as_percent_of_their_mean_size": 39.7}, "BEEF-vdW against rev-vdW-DF2": {"on_each_member's_sign": {"agree": 5, "disagree": 0}, "on_each_pair's_order": {"agree": 9, "disagree": 0, "too_close_to_tell": 1}, "mean_difference": 0.258, "mean_absolute_difference_as_percent_of_the_mean_size": 12.9, "mean_absolute_difference_in_changes_between_members_as_percent_of_their_mean_size": 14.3}}}, {"quantity": "the change of work function, in eV", "methods_and_checks": ["Plane-wave PAW DFT in VASP 6.6.1, at 0 K with no vibrations. rev-vdW-DF2 relaxed the structures, and r²SCAN+rVV10, optB88-vdW and BEEF-vdW are single points on those. These calculations missed our marks against measured monolayers, as their changes of work function are off by 69 to 87%, mostly too negative, and their energies are unchecked. A second, harder search of 55 random layers found a packing over 0.1 eV lower for 3 of them, by up to 0.3 eV (16%). It moved their changes of work function, which depend strongly on the packing, by about 0.14 eV (12%) on average, and by up to 1.6 eV."], "members": [{"member": "R = butyl", "rev-vdW-DF2": 0.27, "r²SCAN+rVV10": 0.47, "optB88-vdW": 0.31, "BEEF-vdW": 0.41}, {"member": "R = phenyl", "rev-vdW-DF2": 0.77, "r²SCAN+rVV10": 1.01, "optB88-vdW": 0.8, "BEEF-vdW": 0.92}, {"member": "R = octyl", "rev-vdW-DF2": 0.28, "r²SCAN+rVV10": 0.47, "optB88-vdW": 0.33, "BEEF-vdW": 0.41}, {"member": "R = dodecyl", "rev-vdW-DF2": 0.09, "r²SCAN+rVV10": 0.3, "optB88-vdW": 0.14, "BEEF-vdW": 0.23}, {"member": "R = octadecyl", "rev-vdW-DF2": 0.07, "r²SCAN+rVV10": 0.28, "optB88-vdW": 0.12, "BEEF-vdW": 0.21}], "agreement": {"margin": 0.3, "all methods": {"on_each_member's_sign": {"agree": 1, "disagree": 0, "too_close_to_tell": 4}, "on_each_pair's_order": {"agree": 4, "disagree": 0, "too_close_to_tell": 6}}, "r²SCAN+rVV10 against rev-vdW-DF2": {"on_each_member's_sign": {"agree": 1, "disagree": 0, "too_close_to_tell": 4}, "on_each_pair's_order": {"agree": 4, "disagree": 0, "too_close_to_tell": 6}, "mean_difference": 0.21, "mean_absolute_difference_as_percent_of_the_mean_size": null, "mean_absolute_difference_in_changes_between_members_as_percent_of_their_mean_size": 6.9}, "optB88-vdW against rev-vdW-DF2": {"on_each_member's_sign": {"agree": 1, "disagree": 0, "too_close_to_tell": 4}, "on_each_pair's_order": {"agree": 4, "disagree": 0, "too_close_to_tell": 6}, "mean_difference": 0.044, "mean_absolute_difference_as_percent_of_the_mean_size": null, "mean_absolute_difference_in_changes_between_members_as_percent_of_their_mean_size": 3.1}, "BEEF-vdW against rev-vdW-DF2": {"on_each_member's_sign": {"agree": 1, "disagree": 0, "too_close_to_tell": 4}, "on_each_pair's_order": {"agree": 4, "disagree": 0, "too_close_to_tell": 6}, "mean_difference": 0.14, "mean_absolute_difference_as_percent_of_the_mean_size": null, "mean_absolute_difference_in_changes_between_members_as_percent_of_their_mean_size": 2.5}}}]}